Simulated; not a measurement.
{"formula": "Cs3Ag(PO4)2", "space_group": "C2/m", "property": "magnetic ground state among collinear orders", "method": {"name": "r²SCAN", "program": "dft", "known_error": "On insulators without a U in our tests, it told rightly whether a magnet has a net moment or is an antiferromagnet in 124 of 135, missed measured ordered moments by 0.4 μB on average, and gave an order to 9 of 22 that really have none. Its competing phases and elements may have used any of our builds. Put on one zero, their energies agreed within 0.13 meV per atom in nine of ten, but about one magnetic run in fifty ended in another state."}, "notes": ["In our tests on oxides and fluorides of Cu or Ag that is beyond divalent, the gap in r²SCAN was typically 45 to 65% narrower than HSE06's, which may itself be too wide."], "structure": {"cell": {"a": 12.771, "b": 5.206, "c": 8.399, "beta": 97.21}, "sites": [["Cs", "2a", 0, 0, 0], ["Cs", "4i", 0.2887, 0, 0.7382], ["Ag", "2c", 0, 0, 0.5], ["P", "4i", 0.4135, 0, 0.2907], ["O", "4i", 0.326, 0, 0.395], ["O", "4i", 0.3785, 0, 0.1107], ["O", "8j", 0.0113, 0.2583, 0.6783]], "relaxed_in": "r²SCAN", "starting_structure": "a guess, made by putting other elements into another crystal's structure, and relaxing or resizing it with learned potentials"}, "values": {"magnetic_order": "none", "kind_of_order_is_decided_in_this_method": true, "net_moment_μB_per_formula_unit": 0.0}, "ground_state": {"method": "r²SCAN", "program": "dft", "energy_above_hull_meV_per_atom": 0}, "notes_on_the_results": {"notes": ["No moments survive from a start with parallel spins."]}}